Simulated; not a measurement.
{"material": "Im-3m Ta(100) on R3m CsGeI₃(11-20)", "family": "metals on semiconductors and insulators", "design": {"substrate": "CsGeI3", "film": "Ta", "fit": 1}, "method": "Our DFT code. r²SCAN+rVV10 with PAW at 480 eV and a dipole correction, on two stoichiometric slabs that meet at one interface, in vacuum. A metal's slab is about 12 Å thick, and another's about 18 to 22 Å, or less in the densest crystals. The learned potential PET-MAD, with D3, thins the strained film, relaxes each slab's far face, and searches the placings of a few stored endings. It moves a magnetic metal, and some other magnets, only as a whole, and those thin as a usual metal does. For up to three pairs of endings, DFT then relaxes up to 6 Å on each side of the interface, with the rest of the film rigid, and the same atoms of each slab alone. The values are those of the pair with the highest work of separation less the cost of its two cuts, which is the potential's less what the bare slabs gain in DFT. Band edges are the unstrained bulk crystals' in HSE06, plus spin–orbit shifts from r²SCAN in VASP where an element is as heavy as Cu (in a magnet, only with Se, Br, Te or I). They are lined up by the atoms' potentials in each slab's middle, and followed to the interface along any field there. Where a metal's carriers enter r²SCAN's own bands, they are read just behind the relaxed atoms. The crystals were relaxed once beforehand in VASP's r²SCAN+rVV10, and PET-MAD ranked their faces.", "check_against_measurements": {"summary": "The barriers were compared with published measurements on 249 pairs, whatever face was measured and with a pair's two barriers related by its measured gap, and were 0.45 eV off for electrons and 0.53 for holes (root mean square), with the largest misses on wide gaps. Their differences between two substrates under one metal beat predicting none, though for electrons only narrowly without the gaps of over 5 eV, but those between two metals on one substrate didn't: they were 0.44 eV off against 0.38, though 70% of those measured at 0.2 eV or more had the right sign. The works were compared with those of 62 pairs, mostly from liquid drops on ceramics or glass and then raised by 28% (the median by which the solid metals' calculated surface energies exceed their liquids' measured surface tensions), and were 0.76 J/m² too high on average, most of all on nitrides, SiC and diamond, and their differences were worse than predicting none (1.04 against 0.54 J/m²). The dipole is unchecked. Where two metals' barriers were calculated to differ by 0.65 eV or more, the measured difference was typically a third of that, so a ranking of metals is the calculation's, and may not hold in real contacts. The 25 electron barriers that were calculated at 0.6 eV or less, with 1.5 eV or more for holes, were 0.5 eV too low on average. About a fifth of the library was added after this comparison: most of its magnets, ordered alloys and semimetals, every crystal of over 24 atoms, and those with Pr, Nd or a noble gas. Eleven electron barriers with those metals, seven of them Cr's, were then 0.77 eV off, or 0.43 without Cr on BN, which was 2.2 eV too low. Three more were stopped unfinished.", "properties": {"electron barrier": {"bar": "missed, with an error in a change of substrate of 0.63 eV, against a bar of 0.40 and 1.31 for predicting no change", "least_change_taken_as_resolved": "0.65 eV"}, "hole barrier": {"bar": "missed, with an error in a change of substrate of 0.80 eV, against a bar of 0.40 and 1.71 for predicting no change", "least_change_taken_as_resolved": "0.8 eV"}}, "failed": {"a barrier's change between two metals on one substrate": "an error of 0.44 eV, against a bar of 0.40 and 0.38 for predicting no change", "work of separation": "an error in a change of 1.04 J/m², against a bar of 0.45 and 0.54 for predicting no change"}}, "known_limit": "Against measurements of liquid metals on crystals with a gap, this method's works of separation did worse than predicting no change. They are those of ideal, clean faces, and can be many times the measured ones, above all on diamond, SiC and nitrides.", "no_result": "In the learned potential PET-MAD the two crystals' atoms mix at once, so the search found no abrupt interface.", "run_times": ["r²SCAN+rVV10 potentials and edges of a bulk crystal in our DFT code (5 atoms): 18 s on 16 vCPUs (AMD EPYC).", "HSE06 band edges of a bulk crystal in our DFT code (5 atoms): 12 s on 16 vCPUs (AMD EPYC)."]}